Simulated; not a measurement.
{"formula": "CaHf4(PO4)6", "space_group": "R-3", "property": "orbital make-up of the electronic states", "method": {"name": "r²SCAN, with Löwdin's projections of the states", "program": "our DFT code", "known_error": "In our tests on 61 crystals, our DFT code and VASP agreed within 0.05 eV on a centre and 1 point on a share nine times in ten, but another choice of orbitals often changes a share by 10 to 60% of itself, and typically moves a centre by 0.1 eV, or by 0.3 for an early metal's d and 0.7 for a metal's p."}, "notes": ["Our DFT code projects the states on free atoms' orbitals, made orthogonal by Löwdin's method, and our own script averages over energy, so counts and shares are approximate.", "A shell's centre is the mean energy of the middle 80% of its filled states, over all its element's atoms, and its marks are the means around their 10% and 90% points. Its count includes its share of the bonds, so a formally empty shell has one too.", "What a shell has below the lowest energy that is counted, as in the 2s bands of N, O and F, is left out, so its count can be short.", "Energies are from the valence-band top, and states are counted down to −12 eV. A shell may have gaps between its marks, so its centre is a mean and needn't be a level. Weight in a distant band can pull a mark far out, and the centre too.", "The shares of the highest filled and the lowest empty state are means over any states that are degenerate with them. Those within 0.3 eV can differ, since a flatter band nearby can outweigh that state.", "The rest of the states lies in shells that aren't named, such as most elements' outer s, or in no orbital, as between the atoms. Most metals' empty p shells aren't projected on, so their neighbours' counts and shares take in part of that weight.", "The empty d shell of Ca is projected on for the shares, and not for the counts.", "The d shell of Ca is wide enough to take in part of the neighbours' states, so its weight in the filled states can be too high.", "These states are calculated without spin–orbit coupling, which would split Hf 5d.", "The remaining notes are on the crystal's structure and ground state.", "The gap in r²SCAN is typically 20 to 30% too narrow, by our tests."], "values": {"filled_shells": {"Hf 5d": {"electrons_per_atom": 1.7, "centre_eV": -3.9, "lower_mark_eV": -7.2, "upper_mark_eV": -1.2}, "P 3p": {"electrons_per_atom": 1.0, "centre_eV": -5.03, "lower_mark_eV": -6.1, "upper_mark_eV": -2.4}, "O 2p": {"electrons_per_atom": 5.0, "centre_eV": -2.69, "lower_mark_eV": -6.3, "upper_mark_eV": -0.4}}, "shares_within_0.3_eV_of_the_valence_band_top_percent": {"O 2p": 98, "the rest": 1}, "shares_within_0.3_eV_of_the_conduction_band_bottom_percent": {"Hf 5d": 58, "Ca 3d": 15, "O 2p": 7, "P 3p": 3, "the rest": 16}, "shares_of_the_highest_filled_state_percent": {"O 2p": 98, "Hf 5d": 1, "the rest": 1}, "shares_of_the_lowest_empty_state_percent": {"Hf 5d": 57, "Ca 3d": 17, "O 2p": 7, "P 3p": 2, "the rest": 16}}, "structure": {"cell": {"a": 8.798, "c": 22.595}, "sites": [["Ca", "3a", 0, 0, 0], ["Hf", "6c", 0, 0, 0.1482], ["Hf", "6c", 0, 0, 0.3602], ["P", "18f", 0.0096, 0.2923, 0.7474], ["O", "18f", 0.0064, 0.1958, 0.8043], ["O", "18f", 0.0097, 0.8282, 0.9162], ["O", "18f", 0.0438, 0.2131, 0.4088], ["O", "18f", 0.0456, 0.2099, 0.6938]], "relaxed_in": "r²SCAN", "starting_structure": "a guess, made by putting other elements into another crystal's structure, and relaxing or resizing it with learned potentials"}, "ground_state": {"method": "r²SCAN", "program": "our DFT code", "energy_above_hull_meV_per_atom": 0, "magnetic_order": "none"}, "run_times": {"this_property": ["Our DFT code, r²SCAN single point with density of states, 2 runs (35 atoms, 4×4×4 k-mesh, 8×8×8 k-mesh for the density of states): 68 to 80 s each on 16 vCPUs (AMD EPYC).", "Of these, the runs added for the analysis of the shells (methods run: r²SCAN) used 21 vCPU-minutes.", "Of these, the runs added for the analysis of the band edges (methods run: r²SCAN) used 18 vCPU-minutes.", "A calculation may also rest on runs that weren't added for it."]}}